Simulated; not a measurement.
{"subject": "Segregation of Cl to the Σ9 (114)[1-10] symmetric tilt boundary of W (bcc)", "series": ["Guests at the Σ9 (114)[1-10] symmetric tilt boundary of W (bcc), in which the guest changes", "Cl at the grain boundaries of W (bcc), in which the boundary changes", "Cl at the Σ9 (114)[1-10] symmetric tilt boundary of bcc metals, in which the host changes"], "method": "Plane-wave PAW r²SCAN, at a cutoff of 360 eV, with no spin–orbit coupling, zero-point energy or entropy. The periodic cell has 136 sites and one guest for every 0.85 nm² of the boundary, 9.0 Å from its images. Its size is fixed, and its second boundary, whose atoms are held, is 13.0 Å away. The learned potential PET-MAD proposed forms at the boundary from 68 starts. r²SCAN relaxed 7 of those forms, mostly the likeliest to be lowest. The perfect crystal, in a cell of 128 sites, was searched likewise. The starts had the guest both on sites and in holes, and an atom that it replaces goes to the perfect crystal. A guest beside a vacancy wasn't tried, and a large one may lie lower there. Relaxations ran to 0.015 eV/Å, looser than the program's default, on 4 k-points with a Gaussian smearing of 0.25 eV. Each energy is a single point on 24 k-points, at a smearing of 0.15 eV, with a search for lower electronic states, extrapolated to no smearing. In those the program solves a few k-points and interpolates to the rest, which isn't its default, and the search's trials take a coarser mesh. The other cells' meshes are about as dense. The other methods are such single points on r²SCAN's lowest structures, scaled to their own volume of W: PBEsol (390 eV, lengths × 0.9952) and RPBE (390 eV, lengths × 1.0091). Neighbours are an element's atoms up to 1.25 times as far as its nearest. A segregation energy is a form's energy less that of the guest's lowest form in the perfect crystal, so a negative one means that the boundary binds it. Whether the guest would dissolve or precipitate isn't tested.", "known_errors": "In our tests on 14 cases in metals, twice the area moved the lowest segregation energy by 0.04 eV on average (6% of the mean size, and at most 0.20 eV), and the change in the work of separation by 0.05 eV on average (5% of the mean size, and at most 0.39 eV). Harder searches on other potentials found a form over 0.05 eV lower, in the bulk or at the boundary, in none of 40 random cases, and on the faces in 1 of 40.", "lab_check": "This sort missed its lab check, of segregation energies in metals. Differences between guests' enthalpies in one metal were off by 0.43 eV, or 139% of their measured size. The median of three of our higher-energy boundaries stood for a polycrystal. Ours is the lowest site's energy at 0 K, while a measurement is made hot, and averages over many sites.", "clean_boundary": {"method": "r²SCAN", "crystal": "bcc", "sigma": 9, "disorientation_deg": 38.94, "energy_J_m2": 2.654, "excess_volume_A": 0.35, "work_of_separation_J_m2": 5.47, "roomiest_hole_radius_A": 2.22, "roomiest_hole_radius_in_the_bulk_A": 1.77, "repeat_in_coincidence_cells": 1, "found_by": "A search of 4,197 trials on interatomic potentials, ranked by the learned PET-MAD, varied the grains' slide, the boundary's number of atoms and its repeat, at the crystal's composition. r²SCAN relaxed the lowest candidates, and this is the lowest of those that ended soundly, or the simplest that ties with it."}, "in_the_perfect_crystal": [{"form": "in place of W", "r²SCAN": {"site_without_the_guest": {"neighbours": "14 W at a mean 2.92 Å", "Voronoi_volume_A3": 15.9}, "guest_off_that_site_A": 0.56, "guest_to_neighbours_A": {"W": [2.47, 2.47, 2.47, 2.47, 2.69]}, "guest_Voronoi_volume_A3": 15.8, "largest_move_of_the_host_A": 0.08, "guest_Bader_charge_e": -0.8}}], "at_the_boundary": [{"form": "interstitial, on the plane", "such_places_per_nm2": 9.39, "r²SCAN": {"nearest_site_of_the_clean_cell_A": 1.55, "guest_to_neighbours_A": {"W": [2.34, 2.44, 2.44, 2.51, 2.52, 2.53, 2.86]}, "guest_Voronoi_volume_A3": 14.9, "largest_move_of_the_host_A": 0.88, "guest_Bader_charge_e": -0.94, "segregation_energy_eV": -3.21}}, {"form": "in place of W, 1.4 Å from the plane", "such_places_per_nm2": 4.69, "r²SCAN": {"site_without_the_guest": {"neighbours": "11 W at a mean 2.90 Å", "Voronoi_volume_A3": 17.3}, "guest_off_that_site_A": 1.04, "guest_to_neighbours_A": {"W": [2.46, 2.46, 2.53, 2.64, 2.65, 2.98]}, "guest_Voronoi_volume_A3": 18.1, "largest_move_of_the_host_A": 0.24, "guest_Bader_charge_e": -0.78, "segregation_energy_eV": -2.54}}, {"form": "in place of W, 1.6 Å from the plane", "such_places_per_nm2": 4.69, "r²SCAN": {"site_without_the_guest": {"neighbours": "13 W at a mean 2.92 Å", "Voronoi_volume_A3": 16.4}, "guest_off_that_site_A": 1.0, "guest_to_neighbours_A": {"W": [2.46, 2.46, 2.53, 2.63, 2.67, 2.96]}, "guest_Voronoi_volume_A3": 18.2, "largest_move_of_the_host_A": 0.79, "guest_Bader_charge_e": -0.78, "segregation_energy_eV": -2.52}}, {"form": "in place of W, on the plane (the roomiest site)", "such_places_per_nm2": 4.69, "r²SCAN": {"site_without_the_guest": {"neighbours": "12 W at a mean 3.07 Å", "Voronoi_volume_A3": 19.9}, "guest_off_that_site_A": 1.16, "guest_to_neighbours_A": {"W": [2.55, 2.57, 2.59, 2.59, 2.61, 2.67]}, "guest_Voronoi_volume_A3": 19.4, "largest_move_of_the_host_A": 0.22, "guest_Bader_charge_e": -0.73, "segregation_energy_eV": -2.47}}, {"form": "in place of W, on the plane (the tightest site)", "such_places_per_nm2": 4.69, "r²SCAN": {"site_without_the_guest": {"neighbours": "11 W at a mean 2.80 Å", "Voronoi_volume_A3": 15.6}, "guest_off_that_site_A": 1.39, "guest_to_neighbours_A": {"W": [2.36, 2.39, 2.39, 2.52, 2.56]}, "guest_Voronoi_volume_A3": 17.2, "largest_move_of_the_host_A": 0.77, "guest_Bader_charge_e": -0.85, "segregation_energy_eV": -2.29}}, {"form": "interstitial, 1.0 Å from the plane", "such_places_per_nm2": 9.39, "r²SCAN": {"nearest_site_of_the_clean_cell_A": 1.67, "guest_to_neighbours_A": {"W": [2.23, 2.28, 2.3, 2.33, 2.5]}, "guest_Voronoi_volume_A3": 14.6, "largest_move_of_the_host_A": 0.58, "guest_Bader_charge_e": -0.96, "segregation_energy_eV": -2.13}}], "lowest_form": {"segregation_energy_eV": {"r²SCAN": -3.21, "PBEsol": -2.85, "RPBE": -2.73}, "agreement": "The methods agree on the sign. In r²SCAN, PBEsol and RPBE the boundary binds the guest. They span 0.48 eV, or 15% of the largest."}, "cohesion": {"method": "The cell is parted at the weakest cut that was found for the clean boundary (others may be as weak) by 13 Å of vacuum, with a dipole correction, and relaxed. The change in the work of separation is the guest's energy on the faces less that in its lowest form at the boundary (Rice and Wang's measure), so a positive one strengthens it and a negative one embrittles it. This is ideal brittle parting, with no plasticity, and it matters only as far as the guest gathers there. r²SCAN relaxed 3 of the potential's forms on the faces.", "lab_check": "This sort passed its lab check, of the sign of a guest's effect on cohesion in metals. Most of those measurements are loose, and the size of the change is unchecked.", "with_the_guest_in_its_lowest_form_on_or_just_under_either_face": {"form": "added, 1.8 Å beyond the outermost plane of a face", "r²SCAN": {"guest_to_neighbours_A": {"W": [2.43, 2.53]}, "largest_move_of_the_host_A": 0.09, "guest_Bader_charge_e": -0.64, "change_in_work_function_eV": 0.05, "segregation_energy_eV": -7.91}, "change_in_work_of_separation_eV_per_guest": {"r²SCAN": -4.7, "PBEsol": -4.17, "RPBE": -4.69}, "at_this_coverage": {"r²SCAN": {"J_m2": -0.88, "percent_of_the_clean_work": -16.2}}, "agreement": "The methods agree on the sign. In r²SCAN, PBEsol and RPBE it lowers the work of separation of the boundary. They span 0.53 eV, or 11% of the largest."}, "with_the_guest_left_where_that_cut_finds_it": "the same form"}, "structure": {"about": "The lowest form at the boundary, relaxed in r²SCAN, in Å, from the guest outwards. The boundary is normal to z.", "cell": [[8.963, 0.0, 0.0], [0.0, 9.507, 0.0], [0.0, 0.0, 26.092]], "atoms": "Cl 0.00 0.00 0.00; W -2.34 0.17 0.00; W 0.78 0.78 -2.17; W 0.79 0.75 2.18; W 0.82 2.37 0.02; W 0.79 -1.92 1.42; W 0.79 -1.93 -1.43; W -1.51 -2.43 -0.02; W 3.38 0.20 0.05; W -1.52 -1.32 -2.80; W -1.50 -1.35 2.82; W -1.49 2.89 1.41; W -1.49 2.95 -1.38; W 2.99 -2.44 -0.02; W -1.50 1.33 -3.53; W -1.50 1.28 3.57; W 2.99 -1.30 -2.81; W 2.99 -1.34 2.83; W 2.98 2.91 1.42; W -3.78 0.76 2.14; W 2.97 2.96 -1.39; W -3.80 0.78 -2.13; W -3.77 -1.89 -1.41; W -3.76 -1.90 1.42; W 0.74 -0.78 -4.32; W -3.75 2.43 0.00; W 0.74 -0.83 4.34; W 0.75 3.41 2.84; W 0.74 3.47 -2.79; W 0.75 -4.53 0.31; W -1.50 -4.01 -2.09; W -1.49 -4.04 2.08; W 2.97 1.34 -3.56; W 2.98 1.28 3.59; W 0.74 -3.45 -3.57; W 0.75 -3.48 3.57; W 2.98 -4.00 -2.12; W 2.98 -4.03 2.10; W 0.74 1.87 -5.06; W 0.74 1.81 5.08; W -3.75 -0.78 -4.32; W -3.74 -0.83 4.34; W -3.72 -4.43 0.35; W -3.74 3.41 2.83; W -3.74 3.46 -2.78; W -1.50 -0.25 -5.79; W -1.50 -0.31 5.81; W -1.51 -2.89 -5.05; W -1.50 -2.94 5.05; W -1.49 3.93 4.33; W -1.50 3.98 -4.31; W -3.74 -3.45 -3.57; W -3.74 -3.49 3.58; W 2.98 -0.25 -5.80; W 2.98 -0.31 5.81; W 2.98 -2.89 -5.06; W -3.73 1.82 5.08; W -3.74 1.87 -5.06; W 2.98 -2.95 5.06; W 2.98 3.94 4.34; W 2.98 3.99 -4.32; W 0.74 -2.36 -6.54; W 0.74 -2.42 6.56; W -1.51 2.39 -6.53; W -1.50 2.33 6.56; W 0.74 0.28 -7.28; W 0.74 0.22 7.31; W 0.74 4.45 5.81; W 0.73 4.50 -5.79; W 2.98 2.39 -6.53; W 2.99 2.33 6.56; W -3.74 -2.36 -6.54; W -3.74 -2.42 6.56; W -3.74 0.28 -7.28; W -3.74 0.22 7.31; W -3.74 4.45 5.81; W -3.74 4.50 -5.79; W -1.50 -1.83 -8.03; W -1.50 -1.90 8.03; W 0.74 2.85 8.04; W 0.74 2.92 -8.03; W -1.50 -4.47 -7.28; W -1.50 -4.53 7.30; W 2.98 -1.83 -8.03; W 2.98 -1.90 8.04; W -1.50 0.80 -8.76; W -1.50 0.73 8.77; W 2.98 -4.48 -7.29; W 2.98 -4.53 7.30; W 2.98 0.80 -8.76; W 2.98 0.73 8.77; W -3.74 2.85 8.04; W -3.74 2.92 -8.04; W 0.74 -1.29 -9.52; W 0.74 -3.96 -8.76; W 0.74 -1.36 9.54; W 0.74 -4.02 8.77; W -1.50 3.46 -9.51; W -1.50 3.39 9.54; W -3.74 -1.29 -9.51; W -3.74 -3.96 -8.76; W -3.74 -1.36 9.54; W -3.74 -4.03 8.77; W 0.74 1.33 -10.25; W 0.74 1.25 10.30; W 2.98 3.46 -9.52; W 2.98 3.39 9.54; W -1.50 -3.43 -10.26; W -1.50 -3.50 10.30; W -3.74 1.33 -10.25; W -3.74 1.25 10.30; W -1.50 -0.79 10.97; W -1.50 -0.73 -11.00; W 2.98 -3.43 -10.26; W 2.98 -3.50 10.30; W 2.98 -0.79 10.97; W 2.98 -0.73 -11.00; W 0.74 3.96 10.97; W 0.74 4.02 -11.00; W -1.50 1.87 -11.66; W -1.50 1.79 11.68; W 0.74 -2.88 -11.66; W 0.74 -2.97 11.68; W 2.98 1.87 -11.66; W 2.98 1.79 11.68; W -3.74 3.97 10.98; W -3.74 4.03 -11.00; W -3.74 -2.88 -11.66; W -3.74 -2.97 11.68; W 0.74 -0.26 -12.76; W 0.74 2.40 13.04; W -3.74 -0.26 -12.76; W -1.50 -2.35 13.04; W 2.98 -2.35 13.04; W -1.50 4.49 -12.76; W -3.74 2.40 13.04; W 2.98 4.49 -12.76"}, "run_times": ["relaxations with the learned potential PET-MAD, which propose the guest's sites, 3 runs (128 to 136 atoms): 73 to 232 s each on 16 vCPUs (AMD EPYC, Intel Xeon).", "r²SCAN relaxation, 21 runs (128 to 137 atoms): 110 to 2,541 s each on 8 vCPUs (AMD EPYC, AMD EPYC 9755, Intel Xeon).", "r²SCAN single point, with a search for lower electronic states, in the DFT code, 3 runs (128 to 136 atoms): 365 to 1,077 s each on 16 vCPUs (Intel Xeon).", "PBEsol stresses of the perfect crystal, for its lattice, in the DFT code (1 atoms): 4 s on 16 vCPUs (AMD EPYC).", "PBEsol single point, with a search for lower electronic states, in the DFT code, 2 runs (128 atoms): 164 to 244 s each on 16 vCPUs (Intel Xeon).", "RPBE stresses of the perfect crystal, for its lattice, in the DFT code (1 atoms): 5 s on 16 vCPUs (AMD EPYC).", "RPBE single point, with a search for lower electronic states, in the DFT code, 2 runs (128 atoms): 200 to 275 s each on 16 vCPUs (Intel Xeon).", "r²SCAN single point, with a search for lower electronic states, in the DFT code, 9 runs (136 to 137 atoms): 35 to 90 s each on one H100.", "PBEsol single point, with a search for lower electronic states, in the DFT code, 4 runs (136 to 137 atoms): 24 to 43 s each on one H100.", "RPBE single point, with a search for lower electronic states, in the DFT code, 4 runs (136 to 137 atoms): 27 to 37 s each on one H100."]}